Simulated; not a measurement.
{"property": "nucleation of a metal on a surface: a small cluster, flat against heaped", "metal": "Ru", "atoms": 3, "substrate": "bare rutile TiO₂(110)", "series": ["Ru clusters on bare rutile TiO₂(110), by the number of atoms", "Clusters of 3 atoms on bare rutile TiO₂(110), by the metal", "Clusters of 3 Ru atoms, by the substrate"], "slab": "The slab was cut from the bulk crystal, with 3 trilayers, of which the lowest is held. Its back has split water, which stands in for the crystal below. Its cell has 126 atoms. Binding on this face swings with the number of layers. The slab's highest filled level lies in its lower half, about 0.3 eV inside the upper half's gap.", "method": "Plane-wave PAW DFT, with a dipole correction, a 2×2 k-mesh and 0.03 eV of Gaussian smearing, from which the energies are extrapolated to none. r²SCAN+rVV10 (cutoff 570 eV) chose the structures. PBEsol (510 eV) and rev-vdW-DF2 (510 eV) relaxed those again wherever they give a value, with no wider search. All are on r²SCAN+rVV10's lattice. In the DFT code each final energy had a search for lower electronic states with collinear spins, which doesn't try every magnetic order. There is no spin–orbit, zero-point or thermal term, and no vibrations were calculated. The free atom is in each method's lowest state, which needn't be the real atom's.", "search": "The learned potentials PET-MAD-S v1.6.0 and PET-OMat-S v1.0.0 (with D3) and a third one relaxed 370 random, grown and altered starts, and any that split or came within 4.3 Å of its periodic image was dropped. r²SCAN+rVV10 at 450 eV on a 1×1 k-mesh shifted off Γ began to relax 19 of their low structures, and went on with 8, of which 2 had the full settings. A potential also chose some of the relaxations' steps, but every structure here ends on DFT's own forces (at most 0.06 eV/Å, or 0.08 in the other relaxed methods). The lone adatom was relaxed from a structure that another search had found.", "definitions": "A cluster is heaped if an atom sits on top of others, or stands over 1.2 Å above one and clearly further from the slab, so an upright one counts. Any other is called flat, and can be tilted, puckered or even three-dimensional. Either may be a saddle. One under which a bond of the slab has parted counts apart, as reacted. Reactions, alloying and defects weren't searched for. But for their difference, the energies are of the lower of flat and heaped, and a positive binding is a gain.", "known_errors": "This method missed our own marks against measurements. In r²SCAN+rVV10, dimers' binding on metals had a median error of 47% (0.09 eV; always guessing the measured median gives 34%), too strong in 6 of 14, with the right sign in 10 of 11 changes over 0.1 eV. Lone atoms' binding, nearly all on metals, had a median error of 26% (0.53 eV; always guessing the measured median gives 15%), too strong in 21 of 26, with the right sign in 48 of 62 changes over 0.1 eV. Whether the flat cluster of six is the lower gave the observed wetting in 50 of 59 pairs, and wrongly said 'wets' in 9 and 'does not wet' in 0, while guessing that metals alone are wetted gets 50. No nitride, silica or passivated face was among these. A search of twice the effort from another seed, on 25 random pairs of this sort, ended over 0.1 eV lower for 8 of 129 structures and as much higher for 1 (by at most 1.2 eV, or 11% of that one's binding against free atoms). It found 6 forms that the first hadn't, and missed 3. With a denser mesh (and a metal one layer thicker) or a wider sheet, the binding per atom of 12 clusters of four against free atoms moved by at most 0.09 eV (2%). Heaped less flat moved by at most 0.11 eV (10% of its mean size), but for one case whose new search missed the lowest heap, by 2.0 eV.", "doubts": ["Some of these results are doubtful; see the notes after them."], "energies_eV": {"heaped less flat, for the whole cluster (positive if flat is lower)": {"r²SCAN+rVV10": 0.38, "PBEsol": 0.6, "rev-vdW-DF2": 0.57}, "binding per atom, against lone adatoms": {"r²SCAN+rVV10": 1.27, "PBEsol": 1.11, "rev-vdW-DF2": 1.12}, "binding of the last atom, against a lone adatom": {"r²SCAN+rVV10": 1.84, "PBEsol": 1.3, "rev-vdW-DF2": 1.43}, "energy per atom over the bulk metal": {"r²SCAN+rVV10": 2.83, "PBEsol": 3.13, "rev-vdW-DF2": 2.95}, "binding per atom, against free atoms": {"r²SCAN+rVV10": 3.84, "PBEsol": 4.64, "rev-vdW-DF2": 4.21}}, "agreement_on_the_sign": {"heaped less flat, for the whole cluster (positive if flat is lower)": "all 3 methods agree", "binding per atom, against lone adatoms": "all 3 methods agree"}, "structures_in_r²SCAN+rVV10": {"surface_cell_ang": [[10.97, 0.0], [3.31, 10.46]], "flat": {"shape": "planar", "raised_atoms": 0, "distances_between_neighbours_ang": [2.25, 2.62, 2.62], "each_atom's_nearest_in_the_slab_ang": ["O 1.95", "O 2.10", "O 2.10"], "heights_over_the_clean_slab's_highest_atom_but_H_ang": [0.46, 1.01, 1.01], "largest_move_of_a_slab_atom_but_H_ang": 0.52, "bader_charge_e": 0.87, "atoms'_Hirshfeld_moments_muB": [0.2, 1.8, 1.8], "moment_of_the_cell_muB": 4.0, "highest_filled_and_lowest_empty_level_on_the_mesh_from_the_vacuum_eV": [-5.06, -4.38], "binding_within_the_cluster_lifted_off_and_frozen_eV": 6.11, "binding_of_that_frozen_cluster_to_the_slab_eV": 5.41, "distance_to_its_periodic_image_ang": 8.8, "atoms_from_its_middle_ang": ["Ru -0.91 1.24 -0.36", "Ru -0.46 -1.28 0.18", "Ru 1.36 0.04 0.18"], "nearest_slab_atoms_ang": ["O -1.03 1.41 -2.30", "O 2.69 -1.22 -0.83", "O 0.35 -2.94 -0.83", "O -3.15 1.96 -0.86", "O -0.91 3.59 -0.86", "Ti 0.95 1.20 -2.07", "Ti -1.43 -0.54 -2.07", "Ti -2.25 3.08 -2.10", "O -1.99 -2.46 -1.95", "O 2.94 1.15 -1.95", "O 0.50 -0.69 -2.47", "Ti 1.62 -2.21 -2.12"]}, "heaped": {"shape": "planar", "raised_atoms": 1, "distances_between_neighbours_ang": [2.34, 2.34, 2.46], "each_atom's_nearest_in_the_slab_ang": ["Ti 3.58", "O 2.17, O 2.20", "O 2.16, O 2.20"], "heights_over_the_clean_slab's_highest_atom_but_H_ang": [2.44, 0.81, 0.81], "largest_move_of_a_slab_atom_but_H_ang": 0.31, "bader_charge_e": 0.72, "atoms'_Hirshfeld_moments_muB": [2.6, 1.7, 1.7], "moment_of_the_cell_muB": 6.0, "highest_filled_and_lowest_empty_level_on_the_mesh_from_the_vacuum_eV": [-5.25, -4.51], "binding_within_the_cluster_lifted_off_and_frozen_eV": 6.55, "binding_of_that_frozen_cluster_to_the_slab_eV": 4.59, "distance_to_its_periodic_image_ang": 9.5, "atoms_from_its_middle_ang": ["Ru -0.61 -0.45 1.09", "Ru 1.03 -0.77 -0.54", "Ru -0.42 1.22 -0.54"], "nearest_slab_atoms_ang": ["O 0.06 1.63 -2.61", "O 1.57 -0.43 -2.62", "O 1.42 -2.77 -1.36", "O -2.21 2.19 -1.37", "Ti -0.50 -0.36 -2.49", "O 3.81 -1.18 -1.38", "O 0.03 4.00 -1.38", "Ti 2.77 -2.09 -2.58", "Ti -1.16 3.27 -2.58", "O -2.45 -0.26 -2.53", "O -0.99 -2.26 -2.54", "Ti 1.96 1.44 -2.77"]}}, "lone_adatom": {"binding_against_the_free_atom_eV": {"r²SCAN+rVV10": 2.57, "PBEsol": 3.53, "rev-vdW-DF2": 3.08}, "in_r²SCAN+rVV10": {"each_atom's_nearest_in_the_slab_ang": ["O 1.98, O 2.01, Ti 2.18"], "heights_over_the_clean_slab's_highest_atom_but_H_ang": [0.38], "largest_move_of_a_slab_atom_but_H_ang": 0.37, "bader_charge_e": 0.52, "atoms'_Hirshfeld_moments_muB": [0.0], "moment_of_the_cell_muB": 0.0, "highest_filled_and_lowest_empty_level_on_the_mesh_from_the_vacuum_eV": [-5.77, -4.65]}}, "free_atom's_unpaired_electrons": {"r²SCAN+rVV10": 4.0, "PBEsol": 4.0, "rev-vdW-DF2": 4.0, "HSE06+D3(BJ)": 4.0}, "bulk_metal_cohesive_energy_eV": {"r²SCAN+rVV10": 6.67, "PBEsol": 7.77, "rev-vdW-DF2": 7.16}, "clean_slab_in_r²SCAN+rVV10": {"band_edges_from_the_vacuum_on_a_2x2_mesh_through_Gamma_eV": [-7.53, -5.3]}, "other_runs": "Those of the lone adatom, the clean slab and the other references are in this pair's record of two atoms, and each smaller cluster's in its own.", "notes_on_the_results": {"doubts": ["The lone adatom is only metastable. A separate search found one that stretches or opens a bond of the surface, and is more strongly bound by 0.32 eV in r²SCAN+rVV10 (11% of its binding).", "The program questioned the state or energy of the flat cluster of 2 in HSE06+D3(BJ) (dispersion_reference_change)."]}, "run_times": ["relaxations with a learned potential, and not DFT, 4 runs (129 atoms): 1 to 22 s each on one shared H100.", "search for a cluster's structures on the learned potential PET-MAD-S v1.6.0 (129 atoms): 764 s on 8 vCPUs (Intel Xeon).", "search for a cluster's structures on the learned potential PET-OMat-S v1.0.0 (129 atoms): 1,025 s on 8 vCPUs (AMD EPYC).", "r²SCAN+rVV10 points of a first look at a cluster, in the DFT code, 10 runs (129 atoms): 246 to 1,017 s each on 8 vCPUs (AMD EPYC, Intel Xeon).", "r²SCAN+rVV10 points of a first look at a cluster (first steps chosen on PET-MAD-S v1.6.0, corrected to them), in the DFT code, 6 runs (129 atoms): 456 to 1,669 s each on 8 vCPUs (AMD EPYC, Intel Xeon).", "r²SCAN+rVV10 points of a first look at a cluster (first steps chosen on PET-OMat-S v1.0.0, corrected to them), in the DFT code, 3 runs (129 atoms): 536 to 875 s each on 8 vCPUs (Intel Xeon).", "r²SCAN+rVV10 points that relax a cluster (first steps chosen on PET-OMat-S v1.0.0, corrected to them), in the DFT code, 3 runs (129 atoms): 213 to 1,404 s each on 8 vCPUs (AMD EPYC, Intel Xeon).", "r²SCAN+rVV10 points that relax a cluster, in the DFT code, 3 runs (129 atoms): 126 to 574 s each on 8 vCPUs (AMD EPYC, Intel Xeon).", "r²SCAN+rVV10 points that relax a cluster (first steps chosen on PET-MAD-S v1.6.0, corrected to them), in the DFT code, 2 runs (129 atoms): 495 to 1,130 s each on 8 vCPUs (AMD EPYC, Intel Xeon).", "r²SCAN+rVV10 points that relax a cluster, with the search for lower states (first steps chosen on PET-OMat-S v1.0.0, corrected to them), in the DFT code (129 atoms): 742 s on 16 vCPUs (AMD EPYC).", "r²SCAN+rVV10 points that relax a cluster, with the search for lower states, in the DFT code (129 atoms): 1,065 s on 16 vCPUs (AMD EPYC).", "PBEsol points that relax a cluster, with the search for lower states (first steps chosen on PET-OMat-S v1.0.0, corrected to them), in the DFT code (129 atoms): 617 s on 16 vCPUs (Intel Xeon).", "rev-vdW-DF2 points that relax a cluster, with the search for lower states (first steps chosen on PET-OMat-S v1.0.0, corrected to them), in the DFT code (129 atoms): 465 s on 16 vCPUs (AMD EPYC).", "r²SCAN+rVV10 single points of a cluster lifted off its slab, with the search for lower states, in the DFT code, 2 runs (3 atoms): 311 to 372 s each on 8 vCPUs (Intel Xeon).", "PBEsol points that relax a cluster, with the search for lower states, in the DFT code (129 atoms): 2,400 s on 16 vCPUs (Intel Xeon).", "rev-vdW-DF2 points that relax a cluster, with the search for lower states, in the DFT code (129 atoms): 573 s on 16 vCPUs (AMD EPYC)."]}